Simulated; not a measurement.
{"formula": "Pt3AuSn6", "space_group": "R-3m", "property": "Bader charges", "method": {"name": "r²SCAN, with Bader's analysis of the density", "program": "our DFT code", "known_error": "In our tests on over 100 crystals, our DFT code's and VASP's mean charges of an element differed by 0.01 e in the median, and by about 0.3 e at most, in perchlorates, where our DFT code's match a calculation with all the electrons."}, "notes": ["Sites are numbered by element in the order of the structure's list, and are given only where an element's atoms differ by 0.05 e or more.", "A Bader charge is not an oxidation state: in a salt it's usually smaller, and in an alloy it also counts how the atoms share the space.", "Our own script averages the atoms' charges, and gives any maximum of the density on a bond between two like atoms of a non-metal or metalloid to those atoms.", "Electrons between the atoms, as in an electride, count as an atom's unless the density has a maximum there.", "The values leave out spin–orbit coupling."], "values": {"mean_charges_e": {"Pt": -1.22, "Au": -0.59, "Sn": 0.71}, "charges_of_unlike_sites_e": {"Pt1": -1.35, "Pt2": -1.15}, "mean_basin_volumes_Å3": {"Pt": 24.0, "Au": 24.4, "Sn": 21.1}}, "structure": {"cell": {"a": 4.444, "c": 39.057}, "sites": [["Pt", "3a", 0, 0, 0], ["Pt", "6c", 0, 0, 0.4293], ["Au", "3b", 0, 0, 0.5], ["Sn", "6c", 0, 0, 0.0733], ["Sn", "6c", 0, 0, 0.2046], ["Sn", "6c", 0, 0, 0.3591]], "relaxed_in": "r²SCAN", "starting_structure": "a guess, made by putting other elements into another crystal's structure, and relaxing or resizing it with learned potentials"}, "ground_state": {"method": "r²SCAN", "program": "our DFT code", "energy_above_hull_meV_per_atom": 2, "magnetic_order": "none"}, "run_times": {"this_property": ["Our DFT code, r²SCAN single point with Bader charges (10 atoms, 432 k-points): 25 s on 4 vCPUs (AMD EPYC)."]}}